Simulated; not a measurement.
{"series": "Interstitials diffusing along the coincidence interface of IrAl(110) with O-terminated α-quartz SiO2(0001)", "what_changes": "the moving element", "about": "These values are gathered from the members' own records, and the series may have further members that aren't given here. A pair of members is compared in the methods that have both. The methods disagree on it if two put it in opposite orders, each by more than any stated margin, and it's otherwise too close to tell if one is within that margin. Signs are counted likewise. A percentage is null where the mean size is within the margin. Agreement between methods doesn't show that they're right.", "quantities": [{"quantity": "migration barrier in the easiest direction, in eV", "methods_and_checks": ["r²SCAN forms and saddles in the DFT code, from a learned potential's search, with the other methods as single points on those structures, scaled to their own lattices. They're at 0 K, with one defect in a small periodic cell. Each migration barrier counts from the lowest state in its own cell, so an interface that binds the mover can have a higher one than the crystal and still carry more. A migration barrier leaves out the cost of forming the defect. Antisites weren't sought beside a guest, while one of the host's own defects stands for any small group that was found with that atom less or more. Guests weren't tried inside the liner or cap. This sort missed its lab check, of activation energies along wires' interfaces. Differences between liners or caps were off by 0.39 eV, or 128% of their measured size. Real liners and caps are often amorphous, and ours are crystals. The clean interface already has Ir on sites of the crystal's Al (1.3 to 1.4 Å from the plane). Sites here are named by their atoms in the clean cell. So a guest or vacancy in such an atom's place is really on the other sublattice, and its binding includes that antisite's removal, while the other element in its place restores the crystal's order."], "members": [{"member": "H as an interstitial", "r²SCAN": 1.0, "PBEsol": 0.93, "RPBE": 0.84}, {"member": "B as an interstitial", "note": "For B as an interstitial, at the interface: the host can rebuild around it into a structure that is 0.13 eV lower in r²SCAN, at the relaxations' settings. That was set aside, so its forms here are only metastable, and a route through rebuilt ones might have a lower top. For B as an interstitial, at the interface: its lowest form also has Al and O of the clean cell over 0.7 Å from any site, as when the guest pushes an atom aside or takes its place, or the other material flexes.", "r²SCAN": 2.43, "PBEsol": 2.38, "RPBE": 2.22}, {"member": "C as an interstitial", "r²SCAN": 2.32, "PBEsol": 2.27, "RPBE": 2.17}, {"member": "N as an interstitial", "r²SCAN": 2.08, "PBEsol": 1.97, "RPBE": 1.86}, {"member": "O as an interstitial", "note": "For O as an interstitial, at the interface: the host can rebuild around it into a structure that is 0.14 eV lower in r²SCAN, at the relaxations' settings. That was set aside, so its forms here are only metastable, and a route through rebuilt ones might have a lower top.", "r²SCAN": 1.68, "PBEsol": 1.64, "RPBE": 1.53}, {"member": "F as an interstitial", "note": "For F as an interstitial, at the interface: its lowest form also has O of the clean cell over 0.7 Å from any site, as when the guest pushes an atom aside or takes its place, or the other material flexes.", "r²SCAN": 1.52, "PBEsol": 1.44, "RPBE": 1.44}, {"member": "the Al interstitial", "r²SCAN": 2.06, "PBEsol": 2.22, "RPBE": 1.9}, {"member": "the Ir interstitial", "note": "For the Ir interstitial, at the interface: the host can rebuild around it into a structure that is 0.47 eV lower in r²SCAN, at the relaxations' settings. That was set aside, so its forms here are only metastable, and a route through rebuilt ones might have a lower top.", "r²SCAN": 1.54, "PBEsol": 1.64, "RPBE": 1.04}], "agreement": {"margin": 0.05, "all methods": {"on_each_member's_sign": {"agree": 8, "disagree": 0}, "on_each_pair's_order": {"agree": 23, "disagree": 1, "too_close_to_tell": 4}}, "PBEsol against r²SCAN": {"on_each_member's_sign": {"agree": 8, "disagree": 0}, "on_each_pair's_order": {"agree": 24, "disagree": 0, "too_close_to_tell": 4}, "mean_difference": -0.0175, "mean_absolute_difference_as_percent_of_the_mean_size": 4.5, "mean_absolute_difference_in_changes_between_members_as_percent_of_their_mean_size": 18.0}, "RPBE against r²SCAN": {"on_each_member's_sign": {"agree": 8, "disagree": 0}, "on_each_pair's_order": {"agree": 25, "disagree": 0, "too_close_to_tell": 3}, "mean_difference": -0.204, "mean_absolute_difference_as_percent_of_the_mean_size": 11.1, "mean_absolute_difference_in_changes_between_members_as_percent_of_their_mean_size": 21.7}}}, {"quantity": "segregation energy of the lowest state, in eV (negative where it's bound)", "methods_and_checks": [{"for": ["H as an interstitial"], "about": "r²SCAN forms and saddles in the DFT code, from a learned potential's search, with the other methods as single points on those structures, scaled to their own lattices. They're at 0 K, with one defect in a small periodic cell. Each migration barrier counts from the lowest state in its own cell, so an interface that binds the mover can have a higher one than the crystal and still carry more. A migration barrier leaves out the cost of forming the defect. Antisites weren't sought beside a guest, while one of the host's own defects stands for any small group that was found with that atom less or more. Guests weren't tried inside the liner or cap. This sort missed its lab check, of activation energies along wires' interfaces. Differences between liners or caps were off by 0.39 eV, or 128% of their measured size. Real liners and caps are often amorphous, and ours are crystals. The clean interface already has Ir on sites of the crystal's Al (1.3 to 1.4 Å from the plane). Sites here are named by their atoms in the clean cell. So a guest or vacancy in such an atom's place is really on the other sublattice, and its binding includes that antisite's removal, while the other element in its place restores the crystal's order."}, {"for": ["B as an interstitial", "C as an interstitial", "N as an interstitial", "O as an interstitial", "F as an interstitial", "the Al interstitial", "the Ir interstitial"], "about": "r²SCAN forms and saddles in the DFT code, from a learned potential's search, with the other methods as single points on those structures, scaled to their own lattices. They're at 0 K, with one defect in a small periodic cell. Each migration barrier counts from the lowest state in its own cell, so an interface that binds the mover can have a higher one than the crystal and still carry more. A migration barrier leaves out the cost of forming the defect. Antisites weren't sought beside a guest, while one of the host's own defects stands for any small group that was found with that atom less or more. Guests weren't tried inside the liner or cap. This sort missed its lab check, of activation energies along wires' interfaces. Differences between liners or caps were off by 0.39 eV, or 128% of their measured size. Real liners and caps are often amorphous, and ours are crystals. The perfect crystal's energy, from which a segregation energy counts, is corrected to a cell of 432 sites, by r²SCAN's change there, in every method. The clean interface already has Ir on sites of the crystal's Al (1.3 to 1.4 Å from the plane). Sites here are named by their atoms in the clean cell. So a guest or vacancy in such an atom's place is really on the other sublattice, and its binding includes that antisite's removal, while the other element in its place restores the crystal's order."}], "members": [{"member": "H as an interstitial", "r²SCAN": -2.72, "PBEsol": -2.48, "RPBE": -2.37}, {"member": "B as an interstitial", "note": "For B as an interstitial, at the interface: the host can rebuild around it into a structure that is 0.13 eV lower in r²SCAN, at the relaxations' settings. That was set aside, so its forms here are only metastable, and a route through rebuilt ones might have a lower top. For B as an interstitial, at the interface: its lowest form also has Al and O of the clean cell over 0.7 Å from any site, as when the guest pushes an atom aside or takes its place, or the other material flexes.", "r²SCAN": -5.89, "PBEsol": -5.51, "RPBE": -5.12}, {"member": "C as an interstitial", "r²SCAN": -4.98, "PBEsol": -4.61, "RPBE": -4.34}, {"member": "N as an interstitial", "r²SCAN": -3.56, "PBEsol": -3.22, "RPBE": -3.03}, {"member": "O as an interstitial", "note": "For O as an interstitial, at the interface: the host can rebuild around it into a structure that is 0.14 eV lower in r²SCAN, at the relaxations' settings. That was set aside, so its forms here are only metastable, and a route through rebuilt ones might have a lower top.", "r²SCAN": -3.87, "PBEsol": -3.55, "RPBE": -3.34}, {"member": "F as an interstitial", "note": "For F as an interstitial, at the interface: its lowest form also has O of the clean cell over 0.7 Å from any site, as when the guest pushes an atom aside or takes its place, or the other material flexes.", "r²SCAN": -5.66, "PBEsol": -5.46, "RPBE": -5.26}, {"member": "the Al interstitial", "r²SCAN": -10.54, "PBEsol": -10.18, "RPBE": -9.16}, {"member": "the Ir interstitial", "note": "For the Ir interstitial, at the interface: the host can rebuild around it into a structure that is 0.47 eV lower in r²SCAN, at the relaxations' settings. That was set aside, so its forms here are only metastable, and a route through rebuilt ones might have a lower top.", "r²SCAN": -6.78, "PBEsol": -6.46, "RPBE": -5.46}], "agreement": {"margin": 0.05, "all methods": {"on_each_member's_sign": {"agree": 8, "disagree": 0}, "on_each_pair's_order": {"agree": 27, "disagree": 1}}, "PBEsol against r²SCAN": {"on_each_member's_sign": {"agree": 8, "disagree": 0}, "on_each_pair's_order": {"agree": 27, "disagree": 0, "too_close_to_tell": 1}, "mean_difference": 0.316, "mean_absolute_difference_as_percent_of_the_mean_size": 5.8, "mean_absolute_difference_in_changes_between_members_as_percent_of_their_mean_size": 2.6}, "RPBE against r²SCAN": {"on_each_member's_sign": {"agree": 8, "disagree": 0}, "on_each_pair's_order": {"agree": 27, "disagree": 1}, "mean_difference": 0.74, "mean_absolute_difference_as_percent_of_the_mean_size": 13.5, "mean_absolute_difference_in_changes_between_members_as_percent_of_their_mean_size": 16.3}}}, {"quantity": "migration barrier in the easiest direction less the perfect crystal's, in eV", "methods_and_checks": ["r²SCAN forms and saddles in the DFT code, from a learned potential's search, with the other methods as single points on those structures, scaled to their own lattices. They're at 0 K, with one defect in a small periodic cell. Each migration barrier counts from the lowest state in its own cell, so an interface that binds the mover can have a higher one than the crystal and still carry more. A migration barrier leaves out the cost of forming the defect. Antisites weren't sought beside a guest, while one of the host's own defects stands for any small group that was found with that atom less or more. Guests weren't tried inside the liner or cap. This sort missed its lab check, of activation energies along wires' interfaces. Differences between liners or caps were off by 0.39 eV, or 128% of their measured size. Real liners and caps are often amorphous, and ours are crystals. The clean interface already has Ir on sites of the crystal's Al (1.3 to 1.4 Å from the plane). Sites here are named by their atoms in the clean cell. So a guest or vacancy in such an atom's place is really on the other sublattice, and its binding includes that antisite's removal, while the other element in its place restores the crystal's order."], "members": [{"member": "H as an interstitial", "r²SCAN": 0.43, "PBEsol": 0.38, "RPBE": 0.29}, {"member": "B as an interstitial", "note": "For B as an interstitial, at the interface: the host can rebuild around it into a structure that is 0.13 eV lower in r²SCAN, at the relaxations' settings. That was set aside, so its forms here are only metastable, and a route through rebuilt ones might have a lower top. For B as an interstitial, at the interface: its lowest form also has Al and O of the clean cell over 0.7 Å from any site, as when the guest pushes an atom aside or takes its place, or the other material flexes.", "r²SCAN": 1.88, "PBEsol": 1.97, "RPBE": 1.74}, {"member": "C as an interstitial", "r²SCAN": 2.1, "PBEsol": 2.05, "RPBE": 2.02}, {"member": "N as an interstitial", "r²SCAN": 1.6, "PBEsol": 1.48, "RPBE": 1.42}, {"member": "O as an interstitial", "note": "For O as an interstitial, at the interface: the host can rebuild around it into a structure that is 0.14 eV lower in r²SCAN, at the relaxations' settings. That was set aside, so its forms here are only metastable, and a route through rebuilt ones might have a lower top.", "r²SCAN": 1.43, "PBEsol": 1.35, "RPBE": 1.28}, {"member": "F as an interstitial", "note": "For F as an interstitial, at the interface: its lowest form also has O of the clean cell over 0.7 Å from any site, as when the guest pushes an atom aside or takes its place, or the other material flexes.", "r²SCAN": 1.03, "PBEsol": 1.06, "RPBE": 1.04}, {"member": "the Al interstitial", "r²SCAN": 1.48, "PBEsol": 1.71, "RPBE": 1.4}, {"member": "the Ir interstitial", "note": "For the Ir interstitial, at the interface: the host can rebuild around it into a structure that is 0.47 eV lower in r²SCAN, at the relaxations' settings. That was set aside, so its forms here are only metastable, and a route through rebuilt ones might have a lower top.", "r²SCAN": 0.89, "PBEsol": 1.03, "RPBE": 0.47}], "agreement": {"margin": 0.05, "all methods": {"on_each_member's_sign": {"agree": 8, "disagree": 0}, "on_each_pair's_order": {"agree": 25, "disagree": 1, "too_close_to_tell": 2}}, "PBEsol against r²SCAN": {"on_each_member's_sign": {"agree": 8, "disagree": 0}, "on_each_pair's_order": {"agree": 25, "disagree": 1, "too_close_to_tell": 2}, "mean_difference": 0.0237, "mean_absolute_difference_as_percent_of_the_mean_size": 7.3, "mean_absolute_difference_in_changes_between_members_as_percent_of_their_mean_size": 22.0}, "RPBE against r²SCAN": {"on_each_member's_sign": {"agree": 8, "disagree": 0}, "on_each_pair's_order": {"agree": 26, "disagree": 0, "too_close_to_tell": 2}, "mean_difference": -0.148, "mean_absolute_difference_as_percent_of_the_mean_size": 11.1, "mean_absolute_difference_in_changes_between_members_as_percent_of_their_mean_size": 20.2}}}, {"quantity": "activation energy of that mover's dilute flux in the easiest direction less the perfect crystal's, in eV (with the segregation energy counted)", "methods_and_checks": [{"for": ["H as an interstitial"], "about": "r²SCAN forms and saddles in the DFT code, from a learned potential's search, with the other methods as single points on those structures, scaled to their own lattices. They're at 0 K, with one defect in a small periodic cell. Each migration barrier counts from the lowest state in its own cell, so an interface that binds the mover can have a higher one than the crystal and still carry more. A migration barrier leaves out the cost of forming the defect. Antisites weren't sought beside a guest, while one of the host's own defects stands for any small group that was found with that atom less or more. Guests weren't tried inside the liner or cap. This sort missed its lab check, of activation energies along wires' interfaces. Differences between liners or caps were off by 0.39 eV, or 128% of their measured size. Real liners and caps are often amorphous, and ours are crystals. The clean interface already has Ir on sites of the crystal's Al (1.3 to 1.4 Å from the plane). Sites here are named by their atoms in the clean cell. So a guest or vacancy in such an atom's place is really on the other sublattice, and its binding includes that antisite's removal, while the other element in its place restores the crystal's order."}, {"for": ["B as an interstitial", "C as an interstitial", "N as an interstitial", "O as an interstitial", "F as an interstitial", "the Al interstitial", "the Ir interstitial"], "about": "r²SCAN forms and saddles in the DFT code, from a learned potential's search, with the other methods as single points on those structures, scaled to their own lattices. They're at 0 K, with one defect in a small periodic cell. Each migration barrier counts from the lowest state in its own cell, so an interface that binds the mover can have a higher one than the crystal and still carry more. A migration barrier leaves out the cost of forming the defect. Antisites weren't sought beside a guest, while one of the host's own defects stands for any small group that was found with that atom less or more. Guests weren't tried inside the liner or cap. This sort missed its lab check, of activation energies along wires' interfaces. Differences between liners or caps were off by 0.39 eV, or 128% of their measured size. Real liners and caps are often amorphous, and ours are crystals. The perfect crystal's energy, from which a segregation energy counts, is corrected to a cell of 432 sites, by r²SCAN's change there, in every method. The clean interface already has Ir on sites of the crystal's Al (1.3 to 1.4 Å from the plane). Sites here are named by their atoms in the clean cell. So a guest or vacancy in such an atom's place is really on the other sublattice, and its binding includes that antisite's removal, while the other element in its place restores the crystal's order."}], "members": [{"member": "H as an interstitial", "r²SCAN": -2.29, "PBEsol": -2.11, "RPBE": -2.08}, {"member": "B as an interstitial", "note": "For B as an interstitial, at the interface: the host can rebuild around it into a structure that is 0.13 eV lower in r²SCAN, at the relaxations' settings. That was set aside, so its forms here are only metastable, and a route through rebuilt ones might have a lower top. For B as an interstitial, at the interface: its lowest form also has Al and O of the clean cell over 0.7 Å from any site, as when the guest pushes an atom aside or takes its place, or the other material flexes.", "r²SCAN": -4.02, "PBEsol": -3.54, "RPBE": -3.38}, {"member": "C as an interstitial", "r²SCAN": -2.88, "PBEsol": -2.57, "RPBE": -2.32}, {"member": "N as an interstitial", "r²SCAN": -1.96, "PBEsol": -1.74, "RPBE": -1.61}, {"member": "O as an interstitial", "note": "For O as an interstitial, at the interface: the host can rebuild around it into a structure that is 0.14 eV lower in r²SCAN, at the relaxations' settings. That was set aside, so its forms here are only metastable, and a route through rebuilt ones might have a lower top.", "r²SCAN": -2.44, "PBEsol": -2.2, "RPBE": -2.06}, {"member": "F as an interstitial", "note": "For F as an interstitial, at the interface: its lowest form also has O of the clean cell over 0.7 Å from any site, as when the guest pushes an atom aside or takes its place, or the other material flexes.", "r²SCAN": -4.63, "PBEsol": -4.41, "RPBE": -4.22}, {"member": "the Al interstitial", "r²SCAN": -9.06, "PBEsol": -8.47, "RPBE": -7.75}, {"member": "the Ir interstitial", "note": "For the Ir interstitial, at the interface: the host can rebuild around it into a structure that is 0.47 eV lower in r²SCAN, at the relaxations' settings. That was set aside, so its forms here are only metastable, and a route through rebuilt ones might have a lower top.", "r²SCAN": -5.89, "PBEsol": -5.43, "RPBE": -4.99}], "agreement": {"margin": 0.05, "all methods": {"on_each_member's_sign": {"agree": 8, "disagree": 0}, "on_each_pair's_order": {"agree": 27, "disagree": 0, "too_close_to_tell": 1}}, "PBEsol against r²SCAN": {"on_each_member's_sign": {"agree": 8, "disagree": 0}, "on_each_pair's_order": {"agree": 28, "disagree": 0}, "mean_difference": 0.337, "mean_absolute_difference_as_percent_of_the_mean_size": 8.1, "mean_absolute_difference_in_changes_between_members_as_percent_of_their_mean_size": 6.6}, "RPBE against r²SCAN": {"on_each_member's_sign": {"agree": 8, "disagree": 0}, "on_each_pair's_order": {"agree": 27, "disagree": 0, "too_close_to_tell": 1}, "mean_difference": 0.595, "mean_absolute_difference_as_percent_of_the_mean_size": 14.4, "mean_absolute_difference_in_changes_between_members_as_percent_of_their_mean_size": 15.1}}}]}